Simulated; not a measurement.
{"property": "how strain changes a point defect's energies", "host": "wurtzite AlN", "formula": "AlN", "defect": "Ge on a site of Al paired with an interstitial N", "symbol": "Ge_Al–N_i", "method": "Plane-wave PAW DFT, in a supercell of 300 sites with one k-point at Γ, Gaussian smearing of 0.01 eV and no symmetry, at 0 K and without vibrations, dispersion or spin–orbit coupling. Each charge starts from its own lowest site, structure and spin, which a search of many sites, rebonded shapes and random moves had found in r²SCAN and HSE06, without strain and with an older build. HSE06 relaxed the atoms to 0.005 eV/Å without strain, and to 0.01 at each strain of the series. DD-r²SCAN and r²SCAN each moved the atoms again, without strain. Each method has its own lattice and elastic constants, and its cutoff's middle is 510 eV in HSE06, 570 eV in DD-r²SCAN and 570 eV in r²SCAN. DD-r²SCAN is a dielectric-dependent global hybrid on r²SCAN, whose 23.6% of exact exchange is the inverse of r²SCAN's optical permittivity. G₀W₀ gives only the slope of the host's gap, on r²SCAN's orbitals and lattice and among 6×6×2 k-points, and warned that its gap or screening isn't converged. Each relaxed cell was searched for lower electronic states, with an open shell's net spin held. A strained one starts from the unstrained structure and magnetic order, so another form may come lower under strain. Dipoles come from the stress less the perfect supercell's, averaged over the defect's own symmetry. Charged formation energies have Kumagai and Oba's correction, with r²SCAN's static permittivity and its slope in the strain. Their dipoles take the band edge's own slope, in place of the program's estimated offset.", "known_error": "Against measurements, and as a share of their mean size, HSE06 missed the volumes of 12 dopants in Si, Ge, GaAs and diamond by 20% on average, the pressure shifts of 16 levels in Si, Ge, GaAs and InP by 19%, and the traceless dipoles of 6 defects in Si and diamond by 26%, with every clear sign right. Most of those levels' shifts are largely the band's own. No other host was checked, and so no oxide or nitride.", "definitions": "Strain and stress are positive in tension. The conventional cell's a lies along x and its b in the plane of x and y, and tensors are listed as xx, yy, zz, yz, xz and xy. The elastic dipole is minus the formation energy's slope in the strain, with the atoms' chemical potentials fixed. The relaxation volume is that energy's slope in the pressure, where 1 Å³ is 6.24 meV/GPa. It's the crystal's change of volume at a fixed number of sites. An atom's listed neighbours are only its nearest, and may leave out bonds that are over about a tenth longer. A charged defect's values depend on where its electrons go, and have the Fermi level tied to the valence band's top unless they name the conduction band. Where a strain splits either edge, dipoles and slopes take its mean, while the series takes the highest valence state and the lowest conduction one. Under biaxial strain the crystal is a film on the named plane with a free face, and under uniaxial stress a bar along the named direction with free sides, both by linear elasticity. Slopes are for the printed orientation under each equivalent plane or direction. The series takes at each sign the one that lowers the energy most, as if the defect could turn. Each charge is oriented and turned by itself, so the difference of two charges' printed slopes needn't be a level's. The values hold only for the printed form and its copies under the host's symmetry. Any form on an unlike site or along an unlike bond (basal instead of along c, or the reverse) wasn't strained, though it can lie close in energy and have slopes of the other sign.", "notes": ["By the search it can also take the charge -4 and +2, at which it wasn't strained."], "host_crystal": {"space_group": "P6_3mc", "a_b_c_Å": {"HSE06": [3.105, 3.105, 4.968], "DD-r²SCAN": [3.094, 3.094, 4.951], "r²SCAN": [3.107, 3.107, 4.979]}, "volume_per_atom_Å3": {"HSE06": 10.37, "DD-r²SCAN": 10.26, "r²SCAN": 10.41}, "bulk_modulus_GPa": {"HSE06": 212, "DD-r²SCAN": 220, "r²SCAN": 210}, "elastic_constants_in_HSE06_GPa": {"C11": 406, "C12": 140, "C13": 110, "C33": 381, "C44": 123, "C66": 133}, "band_gap_eV": {"HSE06": 5.62, "DD-r²SCAN": 6.79, "r²SCAN": 4.91}, "gap_under_pressure_meV_per_GPa": {"HSE06": 43.7, "DD-r²SCAN": 43.8, "r²SCAN": 42.1, "G₀W₀": 47.5}, "dipole_to_add_per_unit_charge_for_the_conduction_band_in_HSE06_eV": [12.2, 12.2, 4.4, 0.0, 0.0, 0.0]}, "states": [{"charge": 1, "net_spin_μB": 1, "structure_in_HSE06": {"point_group_within_0.04_Å": "m", "in_words": "One Ge has 4 N at 1.83 to 1.86 Å, and lies 0.30 Å from a site of Al, which in the perfect crystal has 4 neighbours at a mean 1.89 Å. One N has 1 N at 1.34 Å, 1 Ge at 1.83 Å and 1 Al at 1.88 Å, and lies 0.57 Å from a site of N, which in the perfect crystal has 4 neighbours at a mean 1.89 Å. One N has 1 N at 1.34 Å and 2 Al at 1.85 Å, and lies 0.80 Å from a site of N, which in the perfect crystal has 4 neighbours at a mean 1.89 Å. The largest moments, in μB, are 0.48 on N and 0.26 on N.", "nearest_atoms_Å": ["Ge 1.19 0.69 0.26", "N -0.20 -0.12 -0.62", "N -0.99 -0.57 0.37", "N 2.59 -0.34 -0.34", "N 1.00 2.41 -0.34", "Al -0.71 -2.40 0.41", "Al -2.43 0.59 0.41", "N 0.97 0.56 2.10", "Al -0.57 -0.33 -2.46"]}, "Bader_charges_and_volumes_in_HSE06": "Ge +2.12 e and 8.1 Å³; N -1.01 e and 11.0 Å³; N -1.36 e and 11.8 Å³; the perfect host's Al +2.48 e and 3.7 Å³; the perfect host's N -2.48 e and 17.0 Å³", "elastic_dipole_eV": {"HSE06": [17.9, 12.9, 15.9, -2.3, -4.0, 4.4], "DD-r²SCAN": [18.4, 13.1, 16.3, -2.4, -4.2, 4.5], "r²SCAN": [18.1, 13.1, 16.1, -2.3, -4.0, 4.4]}, "relaxation_volume_Å3": {"HSE06": 11.8, "DD-r²SCAN": 11.6, "r²SCAN": 12.1}, "relaxation_volume_with_the_Fermi_level_at_the_conduction_band_Å3": {"HSE06": 18.8, "DD-r²SCAN": 18.6, "r²SCAN": 18.8}, "slopes_of_the_formation_energy": {"meV_per_%_of_biaxial_strain": {"(0 0 1)": {"HSE06": -217, "DD-r²SCAN": -223, "r²SCAN": -223}}, "meV_per_%_of_strain_under_uniaxial_stress": {"[1 0 0], [1 1 0]": {"HSE06": -109, "DD-r²SCAN": -113, "r²SCAN": -112}, "[0 1 0]": {"HSE06": -12, "DD-r²SCAN": -12, "r²SCAN": -15}}}}, {"charge": 0, "net_spin_μB": 0, "structure_in_HSE06": {"point_group_within_0.1_Å": "m", "in_words": "One Ge has 4 N at 1.74 to 1.88 Å, and lies 0.36 Å from a site of Al, which in the perfect crystal has 4 neighbours at a mean 1.89 Å. One N has 1 N at 1.45 Å and 3 Al at 1.83 to 1.86 Å, and lies 0.61 Å from a site of N, which in the perfect crystal has 4 neighbours at a mean 1.89 Å. One N lies between the sites, with 1 N at 1.45 Å, 1 Ge at 1.74 Å and 3 Al at 2.03 to 2.09 Å.", "nearest_atoms_Å": ["Ge 1.27 0.73 0.32", "N -1.03 -0.59 -0.72", "N -0.24 -0.14 0.41", "Al -0.63 -0.37 -2.50", "Al -0.62 -2.18 0.17", "N 2.62 -0.29 -0.43", "Al -2.19 0.55 0.17", "N 1.06 2.42 -0.43", "N 1.18 0.68 2.19", "Al -0.54 -0.31 2.41"]}, "Bader_charges_and_volumes_in_HSE06": "Ge +2.10 e and 8.2 Å³; N -1.63 e and 12.6 Å³; N -1.44 e and 11.2 Å³", "elastic_dipole_eV": {"HSE06": [19.2, 12.6, 10.6, 1.5, 2.5, 5.7], "DD-r²SCAN": [19.6, 12.8, 11.0, 1.5, 2.7, 5.9], "r²SCAN": [19.2, 12.6, 11.0, 1.4, 2.5, 5.7]}, "relaxation_volume_Å3": {"HSE06": 10.5, "DD-r²SCAN": 10.3, "r²SCAN": 10.8}, "slopes_of_the_formation_energy": {"meV_per_%_of_biaxial_strain": {"(0 0 1)": {"HSE06": -257, "DD-r²SCAN": -261, "r²SCAN": -258}}, "meV_per_%_of_strain_under_uniaxial_stress": {"[1 0 0], [1 1 0]": {"HSE06": -134, "DD-r²SCAN": -137, "r²SCAN": -134}, "[0 1 0]": {"HSE06": -6, "DD-r²SCAN": -5, "r²SCAN": -7}}}}, {"charge": -2, "net_spin_μB": 0, "structure_in_HSE06": {"point_group_within_0.1_Å": "m", "in_words": "One Ge has 4 N at 1.76 to 1.89 Å, and lies 0.31 Å from a site of Al, which in the perfect crystal has 4 neighbours at a mean 1.89 Å. One N lies between the sites, with 4 Al at 1.74 to 1.90 Å. One N lies between the sites, with 1 Ge at 1.76 Å and 4 Al at 2.03 to 2.08 Å. A site of N, which in the perfect crystal has 4 neighbours at a mean 1.89 Å, is empty, with 2 Al at 1.76 Å, 1 Al at 2.11 Å and 1 Ge at 2.19 Å from its middle. The host's other largest moves are N by 0.32 Å.", "nearest_atoms_Å": ["Ge 0.15 0.09 -1.64", "N 0.46 0.27 1.46", "N -0.87 -0.50 -0.35", "Al 1.96 1.13 1.33", "Al 0.14 -1.52 1.09", "Al -1.25 0.88 1.09", "N -1.30 1.15 -2.21", "N 0.35 -1.71 -2.21", "N 1.77 1.02 -1.97", "Al 0.31 0.18 3.35", "Al -1.26 -2.34 -1.23", "Al -2.66 0.08 -1.23", "N 2.02 1.17 3.24"]}, "Bader_charges_and_volumes_in_HSE06": "Ge +2.06 e and 8.7 Å³; N -2.45 e and 15.0 Å³; N -2.11 e and 12.2 Å³", "elastic_dipole_eV": {"HSE06": [25.5, 20.4, 11.8, -1.1, -1.9, 4.4], "DD-r²SCAN": [26.1, 20.8, 12.5, -1.2, -2.0, 4.6], "r²SCAN": [25.4, 20.2, 12.0, -1.1, -2.0, 4.5]}, "relaxation_volume_Å3": {"HSE06": 14.2, "DD-r²SCAN": 14.0, "r²SCAN": 14.3}, "relaxation_volume_with_the_Fermi_level_at_the_conduction_band_Å3": {"HSE06": 0.2, "DD-r²SCAN": 0.0, "r²SCAN": 0.8}, "slopes_of_the_formation_energy": {"meV_per_%_of_biaxial_strain": {"(0 0 1)": {"HSE06": -391, "DD-r²SCAN": -399, "r²SCAN": -390}}, "meV_per_%_of_strain_under_uniaxial_stress": {"[1 0 0], [1 1 0]": {"HSE06": -171, "DD-r²SCAN": -176, "r²SCAN": -172}, "[0 1 0]": {"HSE06": -74, "DD-r²SCAN": -74, "r²SCAN": -73}}}}], "levels": [{"transition": "(+1/0)", "above_the_valence_band_eV": {"HSE06": 1.91, "DD-r²SCAN": 2.41, "r²SCAN": 1.37}, "growth_of_its_distance_from_the_valence_band_meV_per_GPa": {"HSE06": -8, "DD-r²SCAN": -8, "r²SCAN": -8}, "growth_of_its_distance_from_the_conduction_band_meV_per_GPa": {"HSE06": 52, "DD-r²SCAN": 52, "r²SCAN": 50}}, {"transition": "(0/-2)", "above_the_valence_band_eV": {"HSE06": 4.5, "DD-r²SCAN": 5.05, "r²SCAN": 3.87}, "growth_of_its_distance_from_the_valence_band_meV_per_GPa": {"HSE06": 11, "DD-r²SCAN": 12, "r²SCAN": 11}, "growth_of_its_distance_from_the_conduction_band_meV_per_GPa": {"HSE06": 32, "DD-r²SCAN": 32, "r²SCAN": 31}}], "agreement_of_the_methods": "Each of the defect's volumes and slopes has 3 methods. Of the 17 that aren't close to zero, they agree on every sign, and their range is a median 3% of the largest size. They agree on the order of the charges' volumes.", "series_in_HSE06": {"hydrostatic_pressure": {"volume_change_%": [-1.5, 0.0, 1.5], "pressure_GPa": [3.27, 0.0, -3.08], "band_gap_eV": [5.761, 5.623, 5.485], "charge_+1": {"change_in_formation_energy_meV": [238, 0, -230], "the_same_at_the_conduction_band_meV": [377, 0, -367], "mean_distance_from_Ge_to_its_4_nearest_N_Å": [1.834, 1.841, 1.848], "mean_distance_from_N_to_its_1_nearest_N_Å": [1.336, 1.338, 1.339]}, "charge_0": {"change_in_formation_energy_meV": [212, 0, -205], "mean_distance_from_Ge_to_its_4_nearest_N_Å": [1.825, 1.832, 1.838], "mean_distance_from_N_to_its_1_nearest_N_Å": [1.45, 1.454, 1.457]}, "charge_-2": {"change_in_formation_energy_meV": [281, 0, -278], "mean_distance_from_Ge_to_its_4_nearest_N_Å": [1.852, 1.859, 1.865], "mean_distance_from_N_to_its_4_nearest_Al_Å": [1.828, 1.834, 1.839], "mean_distance_from_N_to_its_1_nearest_Ge_Å": [1.754, 1.758, 1.762]}, "(+1/0)_above_the_valence_band_eV": [1.885, 1.911, 1.936], "(0/-2)_above_the_valence_band_eV": [4.533, 4.499, 4.462]}, "biaxial_strain_on_(0 0 1)": {"strain_%": [-2.0, -1.0, 0.0, 1.0, 2.0], "stress_GPa": [-10.51, -5.05, 0.0, 4.65, 8.92], "volume_change_per_unit_strain": 1.42, "band_gap_eV": [6.014, 5.84, 5.623, 5.405, 5.189], "rise_of_the_valence_top_beyond_its_mean_slope_meV": [28, -2, 0, -4, -15], "charge_+1": {"change_in_formation_energy_meV": [464, 215, 0, -218, -439], "the_same_at_the_conduction_band_meV": [855, 433, 0, -436, -872], "mean_distance_from_Ge_to_its_4_nearest_N_Å": [1.831, 1.836, 1.841, 1.846, 1.852], "mean_distance_from_N_to_its_1_nearest_N_Å": [1.338, 1.338, 1.338, 1.338, 1.339]}, "charge_0": {"change_in_formation_energy_meV": [489, 252, 0, -261, -529], "mean_distance_from_Ge_to_its_4_nearest_N_Å": [1.82, 1.826, 1.832, 1.838, 1.843], "mean_distance_from_N_to_its_1_nearest_N_Å": [1.454, 1.454, 1.454, 1.453, 1.452]}, "charge_-2": {"change_in_formation_energy_meV": [700, 390, 0, -390, -779], "mean_distance_from_Ge_to_its_4_nearest_N_Å": [1.838, 1.848, 1.859, 1.869, 1.88], "mean_distance_from_N_to_its_4_nearest_Al_Å": [1.814, 1.824, 1.834, 1.844, 1.853], "mean_distance_from_N_to_its_1_nearest_Ge_Å": [1.745, 1.751, 1.758, 1.765, 1.772]}, "(+1/0)_above_the_valence_band_eV": [1.937, 1.948, 1.911, 1.868, 1.821], "(0/-2)_above_the_valence_band_eV": [4.604, 4.568, 4.499, 4.434, 4.374]}, "uniaxial_stress_along_[1 0 0]_unless_another_is_named": {"strain_%": [-1.0, 0.0, 1.0], "stress_GPa": [-3.53, 0.0, 3.35], "volume_change_per_unit_strain": 0.51, "band_gap_eV": [5.698, 5.623, 5.544], "charge_+1": {"direction": ["[0 1 0]", null, "[1 0 0]"], "change_in_formation_energy_meV": [10, 0, -114], "the_same_at_the_conduction_band_meV": [85, 0, -193], "mean_distance_from_Ge_to_its_4_nearest_N_Å": [1.838, 1.841, 1.842], "mean_distance_from_N_to_its_1_nearest_N_Å": [1.336, 1.338, 1.337]}, "charge_0": {"direction": ["[0 1 0]", null, "[1 0 0]"], "change_in_formation_energy_meV": [5, 0, -142], "mean_distance_from_Ge_to_its_4_nearest_N_Å": [1.829, 1.832, 1.833], "mean_distance_from_N_to_its_1_nearest_N_Å": [1.453, 1.454, 1.452]}, "charge_-2": {"direction": ["[0 1 0]", null, "[1 0 0]"], "change_in_formation_energy_meV": [72, 0, -172], "mean_distance_from_Ge_to_its_4_nearest_N_Å": [1.856, 1.859, 1.863], "mean_distance_from_N_to_its_4_nearest_Al_Å": [1.832, 1.834, 1.838], "mean_distance_from_N_to_its_1_nearest_Ge_Å": [1.758, 1.758, 1.761]}, "(+1/0)_above_the_valence_band_eV": [1.906, 1.911, 1.884], "(0/-2)_above_the_valence_band_eV": [4.532, 4.499, 4.483]}}, "run_times": ["HSE06 relaxation and search for lower states of the perfect supercell, in the DFT code (300 atoms): 30 s on one H100.", "HSE06 relaxation and search for lower states, in the DFT code, 3 runs (301 atoms): 34 to 44 s each on one H100.", "HSE06 relaxations and searches for lower states under strain of the perfect supercell, in the DFT code, 4 runs (300 atoms): 50 to 97 s each on one H200.", "HSE06 relaxations and searches for lower states under strain, in the DFT code, 3 runs (301 atoms): 211 to 246 s each on one H100.", "DD-r²SCAN relaxation and search for lower states of the perfect supercell, in the DFT code (300 atoms): 43 s on one H200.", "DD-r²SCAN relaxation and search for lower states, in the DFT code, 3 runs (301 atoms): 48 to 62 s each on one H100.", "r²SCAN relaxation and search for lower states of the perfect supercell, in the DFT code (300 atoms): 66 s on 16 vCPUs (AMD EPYC).", "r²SCAN relaxation and search for lower states, in the DFT code, 3 runs (301 atoms): 96 to 240 s each on 16 vCPUs (AMD EPYC, Intel Xeon)."]}